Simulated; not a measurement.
{"series": "Wet etching by F⁻ with NH₄⁺, with 3 further water molecules: Si–H, with OH or F on the centre", "what_changes": "the number of F groups on the centre", "about": "These values are gathered from the members' own records, and the series may have further members that aren't given here. A pair of members is compared in the methods that have both. The methods disagree on it if two put it in opposite orders, each by more than any stated margin, and it's otherwise too close to tell if one is within that margin. Signs are counted likewise. A percentage is null where the mean size is within the margin. Agreement between methods doesn't show that they're right.", "quantities": [{"quantity": "the free-energy barrier at 25 °C, in kJ/mol, as the largest rise from the separate reactants, their complex or an intermediate", "methods_and_checks": ["Each cluster is a free molecule, whose name gives the bond that breaks after a dash, or as atoms 1 and 2 of its SMILES, and one step's rate isn't a film's etch rate. The functionals' values are def2-TZVPD single points by PySCF 2.15.1, in SMD water unless another continuum is named, on B3LYP-D4's structures, which a learned potential proposed, and with B3LYP-D4's vibrations. Any CCSD(T) is Psi4 1.11's DLPNO, with MP2's correction to the basis limit and ωB97M-V's solvation. The separate reactants are the cluster alone, and the etchant with its waters, each at 1 mol/L but for water, which is pure. Every method's barrier is along the path whose top is the lowest found by ωB97M-V, though it may start from a minimum beside that path, and every method's highest free energy is on that same path, which needn't be the lowest by the other methods. These calculations missed their check against measurements. ωB97M-V's barriers are 13 kJ/mol (17%) off on average for molecules in water, and order 49 of 53 clearly different pairs rightly, but its differences are about as far off as the measured ones are large. Against films' etch rates it's 27 kJ/mol (30%) off for Si, Ge and their compounds, and 44 (54%) too low for metals' oxides. It orders only 24 of 35 clear pairs of films rightly, and wrongly makes nitride faster than silica in dilute HF, and Ge slower than Si in H₂O₂.", "The etchant's parts start together, and the cost of bringing them together from a dilute bath is left out."], "members": [{"member": "Si(OH)₃–H", "note": "Associative. Its zero leaves out the coming together of F⁻ and NH₄⁺ from a dilute bath, whose free energy is −6 kJ/mol by ωB97M-V at 1 mol/L, from three waters round each.", "ωB97M-V": 88.1, "PBE0-D3(BJ)": 79.2, "r²SCAN-D4": 66.0, "LC-ωPBE-D3(BJ)": 96.0, "CCSD(T)": 93.3, "ωB97M-V in C-PCM": 78.6}, {"member": "SiF₃–H", "note": "Associative. Its zero leaves out the coming together of F⁻ and NH₄⁺ from a dilute bath, whose free energy is −6 kJ/mol by ωB97M-V at 1 mol/L, from three waters round each.", "ωB97M-V": 67.7, "PBE0-D3(BJ)": 60.6, "r²SCAN-D4": 44.7, "LC-ωPBE-D3(BJ)": 61.7, "CCSD(T)": 78.3, "ωB97M-V in C-PCM": 69.0}], "agreement": {"margin": 4.0, "all methods": {"on_each_member's_sign": {"agree": 2, "disagree": 0}, "on_each_pair's_order": {"agree": 1, "disagree": 0}}, "PBE0-D3(BJ) against ωB97M-V": {"on_each_member's_sign": {"agree": 2, "disagree": 0}, "on_each_pair's_order": {"agree": 1, "disagree": 0}, "mean_difference": -8.0, "mean_absolute_difference_as_percent_of_the_mean_size": 10.3, "mean_absolute_difference_in_changes_between_members_as_percent_of_their_mean_size": 8.8}, "r²SCAN-D4 against ωB97M-V": {"on_each_member's_sign": {"agree": 2, "disagree": 0}, "on_each_pair's_order": {"agree": 1, "disagree": 0}, "mean_difference": -22.5, "mean_absolute_difference_as_percent_of_the_mean_size": 28.9, "mean_absolute_difference_in_changes_between_members_as_percent_of_their_mean_size": 4.4}, "LC-ωPBE-D3(BJ) against ωB97M-V": {"on_each_member's_sign": {"agree": 2, "disagree": 0}, "on_each_pair's_order": {"agree": 1, "disagree": 0}, "mean_difference": 0.95, "mean_absolute_difference_as_percent_of_the_mean_size": 8.9, "mean_absolute_difference_in_changes_between_members_as_percent_of_their_mean_size": 68.1}, "CCSD(T) against ωB97M-V": {"on_each_member's_sign": {"agree": 2, "disagree": 0}, "on_each_pair's_order": {"agree": 1, "disagree": 0}, "mean_difference": 7.9, "mean_absolute_difference_as_percent_of_the_mean_size": 10.1, "mean_absolute_difference_in_changes_between_members_as_percent_of_their_mean_size": 26.5}, "ωB97M-V in C-PCM against ωB97M-V": {"on_each_member's_sign": {"agree": 2, "disagree": 0}, "on_each_pair's_order": {"agree": 1, "disagree": 0}, "mean_difference": -4.1, "mean_absolute_difference_as_percent_of_the_mean_size": 6.9, "mean_absolute_difference_in_changes_between_members_as_percent_of_their_mean_size": 52.9}}}, {"quantity": "the path's highest free energy above the separate reactants at 25 °C, in kJ/mol", "methods_and_checks": ["Each cluster is a free molecule, whose name gives the bond that breaks after a dash, or as atoms 1 and 2 of its SMILES, and one step's rate isn't a film's etch rate. The functionals' values are def2-TZVPD single points by PySCF 2.15.1, in SMD water unless another continuum is named, on B3LYP-D4's structures, which a learned potential proposed, and with B3LYP-D4's vibrations. Any CCSD(T) is Psi4 1.11's DLPNO, with MP2's correction to the basis limit and ωB97M-V's solvation. The separate reactants are the cluster alone, and the etchant with its waters, each at 1 mol/L but for water, which is pure. Every method's barrier is along the path whose top is the lowest found by ωB97M-V, though it may start from a minimum beside that path, and every method's highest free energy is on that same path, which needn't be the lowest by the other methods. These calculations missed their check against measurements. ωB97M-V's barriers are 13 kJ/mol (17%) off on average for molecules in water, and order 49 of 53 clearly different pairs rightly, but its differences are about as far off as the measured ones are large. Against films' etch rates it's 27 kJ/mol (30%) off for Si, Ge and their compounds, and 44 (54%) too low for metals' oxides. It orders only 24 of 35 clear pairs of films rightly, and wrongly makes nitride faster than silica in dilute HF, and Ge slower than Si in H₂O₂.", "The etchant's parts start together, and the cost of bringing them together from a dilute bath is left out."], "members": [{"member": "Si(OH)₃–H", "ωB97M-V": 88.1, "PBE0-D3(BJ)": 79.2, "r²SCAN-D4": 66.0, "LC-ωPBE-D3(BJ)": 96.0, "CCSD(T)": 93.3, "ωB97M-V in C-PCM": 78.6}, {"member": "SiF₃–H", "ωB97M-V": 47.8, "PBE0-D3(BJ)": 43.9, "r²SCAN-D4": 36.2, "LC-ωPBE-D3(BJ)": 48.6, "CCSD(T)": 64.8, "ωB97M-V in C-PCM": 45.7}], "agreement": {"margin": 4.0, "all methods": {"on_each_member's_sign": {"agree": 2, "disagree": 0}, "on_each_pair's_order": {"agree": 1, "disagree": 0}}, "PBE0-D3(BJ) against ωB97M-V": {"on_each_member's_sign": {"agree": 2, "disagree": 0}, "on_each_pair's_order": {"agree": 1, "disagree": 0}, "mean_difference": -6.4, "mean_absolute_difference_as_percent_of_the_mean_size": 9.4, "mean_absolute_difference_in_changes_between_members_as_percent_of_their_mean_size": 12.4}, "r²SCAN-D4 against ωB97M-V": {"on_each_member's_sign": {"agree": 2, "disagree": 0}, "on_each_pair's_order": {"agree": 1, "disagree": 0}, "mean_difference": -16.8, "mean_absolute_difference_as_percent_of_the_mean_size": 24.8, "mean_absolute_difference_in_changes_between_members_as_percent_of_their_mean_size": 26.1}, "LC-ωPBE-D3(BJ) against ωB97M-V": {"on_each_member's_sign": {"agree": 2, "disagree": 0}, "on_each_pair's_order": {"agree": 1, "disagree": 0}, "mean_difference": 4.35, "mean_absolute_difference_as_percent_of_the_mean_size": 6.4, "mean_absolute_difference_in_changes_between_members_as_percent_of_their_mean_size": 17.6}, "CCSD(T) against ωB97M-V": {"on_each_member's_sign": {"agree": 2, "disagree": 0}, "on_each_pair's_order": {"agree": 1, "disagree": 0}, "mean_difference": 11.1, "mean_absolute_difference_as_percent_of_the_mean_size": 16.3, "mean_absolute_difference_in_changes_between_members_as_percent_of_their_mean_size": 29.3}, "ωB97M-V in C-PCM against ωB97M-V": {"on_each_member's_sign": {"agree": 2, "disagree": 0}, "on_each_pair's_order": {"agree": 1, "disagree": 0}, "mean_difference": -5.8, "mean_absolute_difference_as_percent_of_the_mean_size": 8.5, "mean_absolute_difference_in_changes_between_members_as_percent_of_their_mean_size": 18.4}}}]}